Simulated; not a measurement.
{"formula": "KBa3US6", "space_group": "R-3c", "property": "effective masses", "method": {"name": "r²SCAN+rVV10 without spin–orbit coupling or phonons, as the bare bands' conductivity masses, averaged over each edge's carriers at 300 K", "program": "The DFT code and BoltzTraP2 26.3.1"}, "notes": ["A carrier's mass is the harmonic mean over directions.", "The distance to the next band is the least at one k-point, among the states within 0.1 eV of the edge.", "The moments are held in their order, which a real crystal may have lost at 300 K. Another order, even of nearly the same energy, can halve or double a heavy mass.", "Values are capped at 50 mₑ. A heavier mass is only rough, and the interpolation's noise can make it far too light.", "In reality an actinide's 5f bands are much changed by spin–orbit coupling and by correlation, which are left out, so the figures for any edge that is made of them are only a rough guide.", "Coordinates of k are in the reciprocal axes of the conventional cell.", "The remaining notes are on the crystal's structure and ground state.", "A partly filled 5f shell has several states in r²SCAN, and a calculation can end in one that is up to 0.1 eV per atom above the lowest, with another gap and another ranking of the magnetic orders.", "The ground state's moments on uranium are the spins alone, without the orbital moments that spin–orbit coupling brings. The real moments on uranium, and their order, may be quite different, or they may vanish.", "r²SCAN puts the filled 5f levels of uranium too high and the empty ones too low, so the real gap may be much wider than r²SCAN's.", "With spin–orbit coupling a gap in r²SCAN+rVV10 is usually too narrow, so it needn't be nearer the real one than the gap without.", "r²SCAN+rVV10 can choose the wrong magnetic order, or give one to a crystal that really has none."], "caution": "Some of these results are doubtful; see the notes after them.", "structure": {"cell": {"a": 12.101, "c": 15.059}, "sites": [["K", "6a", 0, 0, 0.25], ["Ba", "18e", 0.368, 0, 0.25], ["U", "6b", 0, 0, 0], ["S", "36f", 0.0269, 0.1901, 0.4003]], "relaxed_in": "r²SCAN+rVV10", "starting_structure": "a guess, made by putting other elements into another crystal's structure, and relaxing or resizing it with learned potentials"}, "values": {"electron_mass_mₑ": 4.0, "electron_masses_by_direction_mₑ": {"in the ab plane": 4.3, "along c": 3.5}, "electron_density_of_states_mass_mₑ": 9.0, "effective_density_of_conduction_states_at_300_K_per_cm3": 6.8e+20, "conduction_bottom_at": "zone-boundary point k = (0, 0.5, 1)", "distance_to_the_next_conduction_band_of_its_spin_eV": 0.0, "hole_mass_mₑ": "over 50", "hole_masses_by_direction_mₑ": {"in the ab plane": "over 50", "along c": "over 50"}, "hole_density_of_states_mass_mₑ": 25, "effective_density_of_valence_states_at_300_K_per_cm3": 3.1e+21, "valence_top_at": "zone-boundary point k = (0, 0.5, 1)", "distance_to_the_next_valence_band_of_its_spin_eV": 0.48}, "ground_state": {"method": "r²SCAN+rVV10", "program": "dft", "energy_above_hull_meV_per_atom": 0, "magnetic_order": "antiferromagnetic"}, "notes_on_the_results": {"notes": ["Holes, whose edge lies at the zone-boundary point k = (0, 0.5, 1): 67000 mₑ in the ab plane and 26000 along c, with a harmonic mean of 44000. Their density-of-states mass, with all bands and valleys, is 24.6 mₑ. At the edge's own wavevector, the next band of its spin lies 0.48 eV lower. Among the states within 0.1 eV of the edge, that vertical distance is no smaller.", "The gap of these bands, 1.49 eV, is well under HSE06's, 2.73, so their edges may be other states than the real ones, or have other shapes.", "A check of the slopes at some points suggests that the interpolation makes the holes about 10% too light.", "The remaining notes are on the crystal's structure and ground state.", "The spins lie 7.4 Å or more apart and hardly couple, so they would be paramagnetic at all but the lowest temperatures."], "on_the_method": {"known_error": "We have no test on magnets or on bands as narrow as its electrons' and holes', whose masses depend strongly on the functional, and whose real carriers often hop as small polarons."}}, "run_times": {"this_property": ["r²SCAN+rVV10 single point with band energies, 6 runs (22 atoms, 54 k-points, spin-polarised): from 13 s (bands at 1 k-point) to 1.9 min (bands at 320 k-points) on 16 vCPUs (AMD EPYC), summing to 6.2 min.", "BoltzTraP2, band interpolation and Boltzmann transport (22 atoms, 18 bands, 413 irreducible k-points): 5 s on 4 vCPUs (AMD EPYC).", "Together these used 1.7 vCPU-hours."]}}